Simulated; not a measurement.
{"series": "Diffusion of Sn along interfaces of Ir (fcc)", "what_changes": "the liner or cap", "about": "These values are gathered from the members' own records, and the series may have further members that aren't given here. A pair of members is compared in the methods that have both. The methods disagree on it if two put it in opposite orders, each by more than any stated margin, and it's otherwise too close to tell if one is within that margin. Signs are counted likewise. A percentage is null where the mean size is within the margin. Agreement between methods doesn't show that they're right.", "quantities": [{"quantity": "activation energy in the easiest direction, in eV", "methods_and_checks": ["r²SCAN forms and saddles in the DFT code, from a learned potential's search, with the other methods as single points on those structures, scaled to their own lattices. They're at 0 K, with one defect in a small periodic cell. Each activation energy counts from the lowest state in its own cell, so an interface that binds the mover can have a higher one than the crystal and still carry more. H, B, C, N and O were made to travel only as interstitials. Guests weren't tried inside the liner or cap. This sort missed its lab check, of activation energies along wires' interfaces. Differences between liners or caps were off by 0.39 eV, or 128% of their measured size. Real liners and caps are often amorphous, and ours are crystals."], "members": [{"member": "coincidence interface of Ir(111) with N-terminated TiN(111)", "r²SCAN": 2.25, "RPBE": 2.23}, {"member": "coincidence interface of Ir(111) with O-terminated α-quartz SiO2(0001)", "note": "For Sn in place of Ir, with one Ir vacancy, at the interface: in this narrow cell it can travel through its periodic image, by a closed row of displaced atoms or by leaving a part of itself behind, which is no lone defect's route. Such forms, and the hops whose proposed paths do so, were set aside. For Sn as an interstitial, or on a site beside an interstitial Ir atom, at the interface: in its lowest form the two sides have sheared by 0.4 Å, which one defect couldn't do to a wide interface, so its energy depends on the cell's coverage. For Sn as an interstitial, or on a site beside an interstitial Ir atom, at the interface: the host can rebuild around it into a structure that is 0.40 eV lower in r²SCAN, at the relaxations' settings. That was set aside, so its forms here are only metastable, and a route through rebuilt ones might have a lower top.", "r²SCAN": 2.21, "PBEsol": 2.01, "RPBE": 2.37}, {"member": "coincidence interface of Ir(111) with Si-terminated 3C-SiC(111)", "r²SCAN": 4.14, "PBEsol": 4.65, "RPBE": 3.9}, {"member": "coincidence interface of Ir(111) with Ta-terminated WC-type TaN(0001)", "r²SCAN": 3.34, "PBEsol": 3.7, "RPBE": 3.14}, {"member": "coincidence interface of Ir(111) with Ti-terminated TiN(111)", "note": "For Sn in place of Ir, with one Ir vacancy, at the interface: the host can rebuild around it into a structure that is 0.66 eV lower in r²SCAN, at the relaxations' settings. That was set aside, so its forms here are only metastable, and a route through rebuilt ones might have a lower top.", "r²SCAN": 3.53, "PBEsol": 3.77, "RPBE": 3.26}, {"member": "coincidence interface of Ir(111) with β-Si3N4(0001)", "r²SCAN": 3.83, "PBEsol": 4.23, "RPBE": 3.64}]}, {"quantity": "segregation energy of the lowest state, in eV (negative where it's bound)", "methods_and_checks": ["r²SCAN forms and saddles in the DFT code, from a learned potential's search, with the other methods as single points on those structures, scaled to their own lattices. They're at 0 K, with one defect in a small periodic cell. Each activation energy counts from the lowest state in its own cell, so an interface that binds the mover can have a higher one than the crystal and still carry more. H, B, C, N and O were made to travel only as interstitials. Guests weren't tried inside the liner or cap. This sort missed its lab check, of activation energies along wires' interfaces. Differences between liners or caps were off by 0.39 eV, or 128% of their measured size. Real liners and caps are often amorphous, and ours are crystals."], "members": [{"member": "coincidence interface of Ir(111) with N-terminated TiN(111)", "r²SCAN": -1.42, "PBEsol": -1.57, "RPBE": -1.43}, {"member": "coincidence interface of Ir(111) with O-terminated α-quartz SiO2(0001)", "note": "For Sn in place of Ir, with one Ir vacancy, at the interface: in this narrow cell it can travel through its periodic image, by a closed row of displaced atoms or by leaving a part of itself behind, which is no lone defect's route. Such forms, and the hops whose proposed paths do so, were set aside. For Sn as an interstitial, or on a site beside an interstitial Ir atom, at the interface: in its lowest form the two sides have sheared by 0.4 Å, which one defect couldn't do to a wide interface, so its energy depends on the cell's coverage. For Sn as an interstitial, or on a site beside an interstitial Ir atom, at the interface: the host can rebuild around it into a structure that is 0.40 eV lower in r²SCAN, at the relaxations' settings. That was set aside, so its forms here are only metastable, and a route through rebuilt ones might have a lower top.", "r²SCAN": -2.14, "PBEsol": -1.99, "RPBE": -2.03}, {"member": "coincidence interface of Ir(111) with Si-terminated 3C-SiC(111)", "r²SCAN": -0.72, "PBEsol": -0.72, "RPBE": -0.7}, {"member": "coincidence interface of Ir(111) with Ta-terminated WC-type TaN(0001)", "r²SCAN": -0.41, "PBEsol": -0.43, "RPBE": -0.42}, {"member": "coincidence interface of Ir(111) with Ti-terminated TiN(111)", "note": "For Sn in place of Ir, with one Ir vacancy, at the interface: the host can rebuild around it into a structure that is 0.66 eV lower in r²SCAN, at the relaxations' settings. That was set aside, so its forms here are only metastable, and a route through rebuilt ones might have a lower top.", "r²SCAN": -0.38, "PBEsol": -0.38, "RPBE": -0.37}, {"member": "coincidence interface of Ir(111) with β-Si3N4(0001)", "r²SCAN": -1.58, "PBEsol": -1.69, "RPBE": -1.52}], "agreement": {"margin": 0.05, "all methods": {"on_each_member's_sign": {"agree": 6, "disagree": 0}, "on_each_pair's_order": {"agree": 14, "disagree": 0, "too_close_to_tell": 1}}, "PBEsol against r²SCAN": {"on_each_member's_sign": {"agree": 6, "disagree": 0}, "on_each_pair's_order": {"agree": 14, "disagree": 0, "too_close_to_tell": 1}, "mean_difference": -0.0217, "mean_absolute_difference_as_percent_of_the_mean_size": 6.5, "mean_absolute_difference_in_changes_between_members_as_percent_of_their_mean_size": 14.2}, "RPBE against r²SCAN": {"on_each_member's_sign": {"agree": 6, "disagree": 0}, "on_each_pair's_order": {"agree": 14, "disagree": 0, "too_close_to_tell": 1}, "mean_difference": 0.03, "mean_absolute_difference_as_percent_of_the_mean_size": 3.3, "mean_absolute_difference_in_changes_between_members_as_percent_of_their_mean_size": 6.3}}}, {"quantity": "activation energy in the easiest direction less the perfect crystal's, in eV", "methods_and_checks": ["r²SCAN forms and saddles in the DFT code, from a learned potential's search, with the other methods as single points on those structures, scaled to their own lattices. They're at 0 K, with one defect in a small periodic cell. Each activation energy counts from the lowest state in its own cell, so an interface that binds the mover can have a higher one than the crystal and still carry more. H, B, C, N and O were made to travel only as interstitials. Guests weren't tried inside the liner or cap. This sort missed its lab check, of activation energies along wires' interfaces. Differences between liners or caps were off by 0.39 eV, or 128% of their measured size. Real liners and caps are often amorphous, and ours are crystals."], "members": [{"member": "coincidence interface of Ir(111) with N-terminated TiN(111)", "r²SCAN": -1.63, "RPBE": -1.39}, {"member": "coincidence interface of Ir(111) with O-terminated α-quartz SiO2(0001)", "note": "For Sn in place of Ir, with one Ir vacancy, at the interface: in this narrow cell it can travel through its periodic image, by a closed row of displaced atoms or by leaving a part of itself behind, which is no lone defect's route. Such forms, and the hops whose proposed paths do so, were set aside. For Sn as an interstitial, or on a site beside an interstitial Ir atom, at the interface: in its lowest form the two sides have sheared by 0.4 Å, which one defect couldn't do to a wide interface, so its energy depends on the cell's coverage. For Sn as an interstitial, or on a site beside an interstitial Ir atom, at the interface: the host can rebuild around it into a structure that is 0.40 eV lower in r²SCAN, at the relaxations' settings. That was set aside, so its forms here are only metastable, and a route through rebuilt ones might have a lower top.", "r²SCAN": -1.67, "PBEsol": -2.2, "RPBE": -1.25}, {"member": "coincidence interface of Ir(111) with Si-terminated 3C-SiC(111)", "r²SCAN": 0.26, "PBEsol": 0.44, "RPBE": 0.28}, {"member": "coincidence interface of Ir(111) with Ta-terminated WC-type TaN(0001)", "r²SCAN": -0.54, "PBEsol": -0.51, "RPBE": -0.48}, {"member": "coincidence interface of Ir(111) with Ti-terminated TiN(111)", "note": "For Sn in place of Ir, with one Ir vacancy, at the interface: the host can rebuild around it into a structure that is 0.66 eV lower in r²SCAN, at the relaxations' settings. That was set aside, so its forms here are only metastable, and a route through rebuilt ones might have a lower top.", "r²SCAN": -0.35, "PBEsol": -0.44, "RPBE": -0.36}, {"member": "coincidence interface of Ir(111) with β-Si3N4(0001)", "r²SCAN": -0.05, "PBEsol": 0.02, "RPBE": 0.02}]}, {"quantity": "activation energy of that mover's dilute flux in the easiest direction less the perfect crystal's, in eV (with the segregation energy counted)", "methods_and_checks": ["r²SCAN forms and saddles in the DFT code, from a learned potential's search, with the other methods as single points on those structures, scaled to their own lattices. They're at 0 K, with one defect in a small periodic cell. Each activation energy counts from the lowest state in its own cell, so an interface that binds the mover can have a higher one than the crystal and still carry more. H, B, C, N and O were made to travel only as interstitials. Guests weren't tried inside the liner or cap. This sort missed its lab check, of activation energies along wires' interfaces. Differences between liners or caps were off by 0.39 eV, or 128% of their measured size. Real liners and caps are often amorphous, and ours are crystals."], "members": [{"member": "coincidence interface of Ir(111) with N-terminated TiN(111)", "r²SCAN": -3.05, "PBEsol": -3.68, "RPBE": -2.82}, {"member": "coincidence interface of Ir(111) with O-terminated α-quartz SiO2(0001)", "note": "For Sn in place of Ir, with one Ir vacancy, at the interface: in this narrow cell it can travel through its periodic image, by a closed row of displaced atoms or by leaving a part of itself behind, which is no lone defect's route. Such forms, and the hops whose proposed paths do so, were set aside. For Sn as an interstitial, or on a site beside an interstitial Ir atom, at the interface: in its lowest form the two sides have sheared by 0.4 Å, which one defect couldn't do to a wide interface, so its energy depends on the cell's coverage. For Sn as an interstitial, or on a site beside an interstitial Ir atom, at the interface: the host can rebuild around it into a structure that is 0.40 eV lower in r²SCAN, at the relaxations' settings. That was set aside, so its forms here are only metastable, and a route through rebuilt ones might have a lower top.", "r²SCAN": -3.81, "PBEsol": -4.2, "RPBE": -3.28}, {"member": "coincidence interface of Ir(111) with Si-terminated 3C-SiC(111)", "r²SCAN": -0.47, "PBEsol": -0.28, "RPBE": -0.42}, {"member": "coincidence interface of Ir(111) with Ta-terminated WC-type TaN(0001)", "r²SCAN": -0.95, "PBEsol": -0.94, "RPBE": -0.9}, {"member": "coincidence interface of Ir(111) with Ti-terminated TiN(111)", "note": "For Sn in place of Ir, with one Ir vacancy, at the interface: the host can rebuild around it into a structure that is 0.66 eV lower in r²SCAN, at the relaxations' settings. That was set aside, so its forms here are only metastable, and a route through rebuilt ones might have a lower top.", "r²SCAN": -0.73, "PBEsol": -0.82, "RPBE": -0.73}, {"member": "coincidence interface of Ir(111) with β-Si3N4(0001)", "r²SCAN": -1.63, "PBEsol": -1.67, "RPBE": -1.5}], "agreement": {"margin": 0.05, "all methods": {"on_each_member's_sign": {"agree": 6, "disagree": 0}, "on_each_pair's_order": {"agree": 15, "disagree": 0}}, "PBEsol against r²SCAN": {"on_each_member's_sign": {"agree": 6, "disagree": 0}, "on_each_pair's_order": {"agree": 15, "disagree": 0}, "mean_difference": -0.158, "mean_absolute_difference_as_percent_of_the_mean_size": 12.7, "mean_absolute_difference_in_changes_between_members_as_percent_of_their_mean_size": 22.0}, "RPBE against r²SCAN": {"on_each_member's_sign": {"agree": 6, "disagree": 0}, "on_each_pair's_order": {"agree": 15, "disagree": 0}, "mean_difference": 0.165, "mean_absolute_difference_as_percent_of_the_mean_size": 9.3, "mean_absolute_difference_in_changes_between_members_as_percent_of_their_mean_size": 13.4}}}]}